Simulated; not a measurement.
{"reaction": "NbH3Cp2 + HCl → NbH2Cp2Cl + H2", "what": "Protolysis in the gas: the Cl of HCl takes the place of H on Nb, and that leaves with its H.", "abbreviations": {"Cp": "cyclopentadienyl, C5H5"}, "about": "One reaction of two uncharged molecules in the gas. The first is a precursor for atomic layer or chemical vapour deposition, a fragment of one or the product of its earlier exchanges, and the other a co-reactant, etchant, by-product or radical that it may meet. Such reactions run where doses overlap, and are only analogues of those on a surface. The reaction was listed by rule, so the same pair may react faster in another way, and its molecules may never have been made. Each is taken as a monomer, though some, such as BH3 and many of Al's, dimerise. Formulas show which atoms are joined, and no multiple bonds.", "method": {"program": "PySCF 2.15.1, in Gaussian basis sets with density fitting. Elements beyond Kr have scalar-relativistic core potentials, and lighter ones no relativity.", "search": "The learned potential OrbMol-v2 searched each molecule's shapes, conformers and spins. It sought the path from random guesses with the bonds half made, and by drawing the free molecules together, and followed each saddle down on both sides. Isomers of one complex are taken to interconvert freely.", "structures": "The lowest few forms of each molecule and the lowest path's saddles were relaxed in ωB97X-D3(BJ), in def2-TZVP with def2-SVP on C and H. So were that path's intermediates, and the reactants' complex and the deepest one where the potential binds them by over 34 kJ/mol, in one whole spin. That functional also gave the harmonic vibrations (by finite differences), the dipoles, the Mayer bond orders and the Hirshfeld charges, whose free atoms are spherical, spin-restricted Hartree–Fock ones.", "energies": "Single points on those structures in def2-TZVPD, with no counterpoise correction. ωB97M-V is the main method, and each molecule has the spin that is lowest in it. Open shells are unrestricted, and so is a singlet saddle, pair's complex or molecule with a partly filled d shell, where ωB97X-D3(BJ) finds that lower. Those states were tested for stability only in that functional, from which the others start. The d⁰ molecules of Cr, Ru and Os were tested too, unless a doubt says otherwise, but are taken as open shells only where all four functionals prefer that by 8 kJ/mol or more, since exact exchange favours it. Other singlet molecules are restricted and untested. r²SCAN has no exact exchange, and usually puts barriers too low. Spin–orbit coupling is left out, but for the levels of free O, OH and halogen atoms, which are from separate first-order PBE0 runs in our DFT code.", "thermal_terms": "Ideal gases at 1 bar, of rigid rotors with unscaled harmonic vibrations, each in one conformer. The entropy of modes under about 100 cm⁻¹ is damped by Grimme's formula. All the methods share these terms.", "rates": "Transition-state theory from the free reactants over each saddle, with Eckart's tunnelling. That is in series with their meeting, as hard spheres 5 Å across, and with the products' parting, by detailed balance with such a meeting (or for a single product, with its falling apart at kT/h). They're forward rates, in the limit of high pressure, with any complex in a steady state. An error of 10 kJ/mol changes one eightfold at 300 °C. The shared entropies' error can be tenfold too, and isn't in the spread."}, "known_errors": ["Against measurements on small molecules, ωB97M-V missed three of our five marks. Its reaction enthalpies are off by 7 kJ/mol on average (8%) in 27 cases with no transition metal, which passed, and by 20 (24%) in 14 with one, which missed. Its 16 rates of abstraction are off threefold on average, which passed. Its 12 other rates are off twentyfold, and their changes between like cases by 106%, which missed. The worst are its only two of transition metals: Ti(NMe2)4 with NH3 is ten million times too slow, for no known reason, and Fe(CO)4 with H2, which changes spin, 20,000 times too fast. Its 20 activation energies are off by 7 kJ/mol (42%), which missed. In that order CCSD(T), which lacks that Ti case, is off by 6%, 16%, elevenfold, eightfold and 21%. Four more cases have no calculated rate. Nearly all the rates are of silanes and germanes, and none is of Mo, W, Ru, Rh or Ir, nor of an exchange between centres, a silylation, an addition to an oxo or a transfer of O.", "In 47 random cases with a rate, most of them small, a separate search from other random starts gave one over ten times higher in 1 (2%), by 300,000 times, and over ten times lower in 2.", "DFT refines only the potential's lowest saddle for a stage, unless that fails. "], "molecules": {"NbH3Cp2": {"spin": "singlet", "reacting_bonds": ["Nb–H 1.74 Å, order 0.85"], "charges_e": ["Nb +0.41"], "dipole_D": 2.47, "symmetry_number": 2}, "HCl": {"spin": "singlet", "reacting_bonds": ["H–Cl 1.28 Å, order 0.99"], "dipole_D": 1.26, "symmetry_number": 1}, "NbH2Cp2Cl": {"spin": "singlet", "reacting_bonds": ["Nb–Cl 2.50 Å, order 0.84"], "charges_e": ["Nb +0.50"], "dipole_D": 5.44, "symmetry_number": 1}, "H2": {"spin": "singlet", "reacting_bonds": ["H–H 0.76 Å, order 1.00"], "dipole_D": 0.0, "symmetry_number": 2}}, "reaction_enthalpy_at_298_K_kJ_mol": {"ωB97M-V": -65.7, "PW6B95-D3(BJ)": -72.8, "PBE0-D3(BJ)": -64.9, "r²SCAN-D4": -72.1, "range": "7.9 kJ/mol, 11% of their mean size", "signs": "agree"}, "of_which_zero_point_kJ_mol": -6.1, "reaction_entropy_at_298_K_J_mol_K": -20.7, "ωB97M-V_reaction_free_energy_at_1_bar_kJ_mol": {"100 °C": -57.9, "200 °C": -56.0, "300 °C": -54.2, "400 °C": -52.6}, "paths": [{"whole_spin": "singlet", "tries": 256, "path": "The lowest found. A lower one may exist.", "stages": [{"saddle_between": "the reactants' complex and the products' complex, by descents on the potential, whose saddle is like this one", "imaginary_mode_cm-1": "486i", "enthalpy_over_the_free_reactants_at_298_K_kJ_mol": {"ωB97M-V": 65.5, "PW6B95-D3(BJ)": 54.9, "PBE0-D3(BJ)": 63.7, "r²SCAN-D4": 59.2, "range": "10.6 kJ/mol, 17% of their mean size", "signs": "agree"}, "of_which_zero_point_kJ_mol": 3.4, "entropy_at_298_K_J_mol_K": -128.5, "parting": ["Nb–H 2.51 Å, order 0.17", "H–Cl 2.30 Å, order 0.05"], "forming": ["Nb–Cl 3.08 Å, order 0.45", "H–H 0.78 Å, order 0.81"], "other_bonds_between_the_two": ["Nb–H 2.54 Å, order 0.15"], "charge_on_the_first_reactants_atoms_e": 0.52, "structure_Å": "Nb 0.00 0.00 0.00; C 0.66 0.44 2.22; H 1.48 -0.09 2.71; C 0.77 1.67 1.49; H 1.69 2.22 1.31; C -0.54 2.07 1.12; H -0.81 2.92 0.50; C -1.45 1.10 1.57; H -2.52 1.10 1.36; C -0.71 0.08 2.24; H -1.13 -0.79 2.74; C 0.42 -1.67 -1.62; H 1.29 -1.63 -2.28; C -0.88 -1.18 -1.91; H -1.17 -0.59 -2.78; C -1.72 -1.46 -0.82; H -2.76 -1.13 -0.73; C -0.95 -2.15 0.16; H -1.32 -2.54 1.11; C 0.37 -2.30 -0.34; H 1.18 -2.85 0.14; H 1.64 0.28 -0.48; H 1.43 -0.68 0.57; H 0.94 1.54 -1.75; Cl -2.09 1.66 -1.54; H 0.19 1.72 -1.86"}], "lowest_complexes_found": [{"what": "the reactants' complex", "enthalpy_over_the_free_reactants_at_298_K_kJ_mol": {"ωB97M-V": -27.0, "PW6B95-D3(BJ)": -29.1, "PBE0-D3(BJ)": -33.3, "r²SCAN-D4": -32.7, "range": "6.3 kJ/mol, 21% of their mean size", "signs": "agree"}, "entropy_at_298_K_J_mol_K": -127.9, "parting": ["Nb–H 1.75 Å, order 0.80", "H–Cl 1.32 Å, order 0.86"], "forming": ["Nb–Cl 4.01 Å, order 0.06", "H–H 1.56 Å, order 0.09"], "charge_on_the_first_reactants_atoms_e": 0.07}]}], "rates": {"°C": [100, 200, 300, 400], "log10_rate_constant_cm3_per_molecule_and_s": {"ωB97M-V": [-22.2, -20.2, -18.7, -17.7], "PW6B95-D3(BJ)": [-20.8, -19.0, -17.8, -16.9], "PBE0-D3(BJ)": [-22.0, -20.0, -18.6, -17.6], "r²SCAN-D4": [-21.4, -19.5, -18.2, -17.2], "range": [1.4, 1.2, 0.9, 0.8]}, "ωB97M-V_log10_chance_per_collision": [-12.8, -10.8, -9.4, -8.5], "ωB97M-V_limited_at_300_°C_by": "a saddle", "ωB97M-V_tunnelling_factor_at_the_highest_saddle": [1.2, 1.1, 1.1, 1.0]}, "run_times": ["search over shapes, conformers and spins, with the learned potential OrbMol-v2, 4 runs (2 to 24 atoms): 10 to 205 s each on 4 vCPUs (AMD EPYC, Intel Xeon).", "ωB97X-D3(BJ) relaxations and vibrations, and single points in four functionals, in PySCF, 2 runs (24 atoms): 2,038 to 4,392 s each on 8 vCPUs (AMD EPYC, Intel Xeon).", "ωB97X-D3(BJ) relaxations and vibrations, and single points in four functionals, in PySCF, 2 runs (2 atoms): 8 s each on 4 vCPUs (AMD EPYC).", "search for a reaction's path, with the learned potential OrbMol-v2, 2 runs (26 atoms): 1,253 to 2,255 s each on 16 vCPUs (AMD EPYC, Intel Xeon).", "ωB97X-D3(BJ) saddle search and vibrations, and single points in four functionals, in PySCF (26 atoms): 2,792 s on 8 vCPUs (Intel Xeon).", "ωB97X-D3(BJ) relaxation of a complex, its vibrations, and single points in four functionals, in PySCF (26 atoms): 4,124 s on 8 vCPUs (AMD EPYC)."]}